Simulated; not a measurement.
{"series": "Adsorption of single atoms on α-cristobalite SiO₂(101) with 4.9 Si–H per nm²", "what_changes": "the element", "about": "These values are gathered from the members' own records, and the series may have further members that aren't given here. A pair of members is compared in the methods that have both. The methods disagree on it if two put it in opposite orders, each by more than any stated margin, and it's otherwise too close to tell if one is within that margin. Signs are counted likewise. A percentage is null where the mean size is within the margin. Agreement between methods doesn't show that they're right.", "quantities": [{"quantity": "adsorption energy, in eV", "methods_and_checks": ["Plane-wave PAW DFT, with one adsorbate in a periodic slab's cell. A learned potential proposed the poses, r²SCAN+rVV10 relaxed the best, and the other functionals took its lowest structure, which they relaxed again on metals and left as it was elsewhere, so another form may be lower in them. Each value is for the lowest structure found in which the adsorbate stays whole, counted from the clean slab and the free adsorbate, and is negative for binding. A member that reacted in every start, or in effect in its lowest structure, is missing. Reactions weren't searched for and no barrier was calculated, so a member with no remark on a lower product may be only metastable too. Members can also differ in their cell, as each one's coverage shows, and unlike surfaces in their slab's thickness and in how fully they're ended."], "members": [{"member": "H", "note": "0.6 per nm²; no bond to the surface; the search also met a lower product of a reaction, at -0.46 eV in r²SCAN+rVV10; its class is unchecked against measurements", "r²SCAN+rVV10": -0.08, "rev-vdW-DF2": -0.07, "RPBE-D3": -0.04, "HSE06-D3": -0.04, "ωB97M-V": 0.03}, {"member": "N", "note": "0.6 per nm²; N bonded to the surface's Si at 1.77 Å, with 1 Si–O bond of the slab opened; the search also met a lower product of a reaction, at -3.71 eV in r²SCAN+rVV10; its class is unchecked against measurements", "r²SCAN+rVV10": -0.33, "rev-vdW-DF2": -0.73, "RPBE-D3": -0.6, "HSE06-D3": -0.37, "ωB97M-V": -0.27}, {"member": "O", "note": "0.6 per nm²; O bonded to the surface's Si at 1.67 Å, with 1 Si–O bond of the slab opened; the search also met a lower product of a reaction, at -6.43 eV in r²SCAN+rVV10; its class is unchecked against measurements", "r²SCAN+rVV10": -1.26, "rev-vdW-DF2": -1.66, "RPBE-D3": -1.3, "HSE06-D3": -1.04, "ωB97M-V": -1.16}, {"member": "F", "note": "0.6 per nm²; F bonded to the surface's Si at 1.58 Å, with 1 Si–O bond of the slab opened; the search also met a lower product of a reaction, at -2.95 eV in r²SCAN+rVV10; its class is unchecked against measurements", "r²SCAN+rVV10": -0.94, "rev-vdW-DF2": -1.07, "RPBE-D3": -0.96, "HSE06-D3": -0.7, "ωB97M-V": -0.73}, {"member": "Cl", "note": "0.6 per nm²; Cl bonded to the surface's H at 1.50 Å; the search also met a lower product of a reaction, at -1.00 eV in r²SCAN+rVV10; its class is unchecked against measurements", "r²SCAN+rVV10": -0.61, "rev-vdW-DF2": -0.67, "RPBE-D3": -0.61, "HSE06-D3": -0.56, "ωB97M-V": -0.2}], "agreement": {"margin": 0.05, "all methods": {"on_each_member's_sign": {"agree": 4, "disagree": 0, "too_close_to_tell": 1}, "on_each_pair's_order": {"agree": 9, "disagree": 1}}, "rev-vdW-DF2 against r²SCAN+rVV10": {"on_each_member's_sign": {"agree": 5, "disagree": 0}, "on_each_pair's_order": {"agree": 9, "disagree": 1}, "mean_difference": -0.196, "mean_absolute_difference_as_percent_of_the_mean_size": 31.1, "mean_absolute_difference_in_changes_between_members_as_percent_of_their_mean_size": 39.1}, "RPBE-D3 against r²SCAN+rVV10": {"on_each_member's_sign": {"agree": 4, "disagree": 0, "too_close_to_tell": 1}, "on_each_pair's_order": {"agree": 9, "disagree": 0, "too_close_to_tell": 1}, "mean_difference": -0.058, "mean_absolute_difference_as_percent_of_the_mean_size": 11.5, "mean_absolute_difference_in_changes_between_members_as_percent_of_their_mean_size": 22.2}, "HSE06-D3 against r²SCAN+rVV10": {"on_each_member's_sign": {"agree": 4, "disagree": 0, "too_close_to_tell": 1}, "on_each_pair's_order": {"agree": 10, "disagree": 0}, "mean_difference": 0.102, "mean_absolute_difference_as_percent_of_the_mean_size": 18.3, "mean_absolute_difference_in_changes_between_members_as_percent_of_their_mean_size": 24.9}, "ωB97M-V against r²SCAN+rVV10": {"on_each_member's_sign": {"agree": 4, "disagree": 0, "too_close_to_tell": 1}, "on_each_pair's_order": {"agree": 9, "disagree": 1}, "mean_difference": 0.178, "mean_absolute_difference_as_percent_of_the_mean_size": 27.6, "mean_absolute_difference_in_changes_between_members_as_percent_of_their_mean_size": 27.3}}}]}